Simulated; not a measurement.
{"material": "F-43m ZnTe(110) on I4/mcm TlInTe₂(110)", "family": "junctions of semiconductors and insulators", "design": {"substrate": "TlInTe2", "film": "ZnTe", "fit": 1}, "method": "One abrupt interface between two stoichiometric slabs in vacuum, at 0 K, with the film strained to the substrate. Indices are on the axes of each space group's standard setting. Each crystal was relaxed beforehand in r²SCAN+rVV10 in VASP. The learned potential PET-MAD ranked its faces and endings, and with D3 chose the arrangement, and but for magnetic metals and some other magnets set the film's thinning and inner displacements and each slab's far face, which DFT holds as they are. r²SCAN+rVV10 in our DFT code (PAW, 480 eV, dipole correction) relaxed up to 6 Å on each side of the interface, and the same atoms of each slab alone, for up to three pairs of endings. The values are those of the pair with the highest work of separation less the cost of its two cuts, which is the potential's. Band edges are those of the unstrained bulk crystals in HSE06, plus any spin–orbit shift from r²SCAN in VASP, lined up by the atoms' potentials in each slab's middle, and followed to the interface along any field there.", "check_against_measurements": {"summary": "The valence offsets were compared with published measurements on 103 pairs, whatever face was measured, and the conduction offsets on 40, many of them derived from measured gaps. They were 0.91 and 0.93 eV off (root mean square). Half of the valence offsets were within 0.38 eV, but 19 missed by over 1 eV, and the worst by 3.9 eV. Sorted afterwards, those with a face that is said to be made neutral by a partly filled plane, or with a warning of a field, did no better than predicting no change, and those with a gap of over 6 eV were about 1.2 eV off. The work and the dipole are unchecked. About a fifth of the library was added after this comparison: most of its magnets, ordered alloys and semimetals, every crystal of over 24 atoms, and those with Pr, Nd or a noble gas.", "properties": {"valence offset": {"bar": "missed, with a mean error in a change of 0.92 eV, against a bar of 0.35 and 1.76 for predicting no change", "least_change_taken_as_resolved": "0.95 eV"}, "conduction offset": {"bar": "missed, with a mean error in a change of 0.70 eV, against a bar of 0.35 and 1.42 for predicting no change", "least_change_taken_as_resolved": "0.95 eV"}}}, "known_limit": "An outer plane is only partly filled on TlInTe₂(110) (which keeps Tl of a plane of Tl₂). Such a face's bare levels may be far from a real surface's, and so may the line-up where the crystals hardly bond. The comparison with measurements didn't count these among its partly filled polar planes. Our DFT code often warns that a k-mesh, which is shifted off Γ, lacks the crystal's symmetry. For 107 bulk crystals with that warning, the HSE06 gaps were within 0.1 eV of VASP's. Its effect on the slabs is untested.", "warnings": ["Spin–orbit coupling may close or invert TlInTe₂'s gap, which these edges don't allow for, so they may be out by a few tenths of an eV.", "Nothing tests whether the two crystals would react, or whether this interface could be grown. Other faces, endings or oxygen contents can give very different values."], "substrate": {"formula": "TlInTe2", "space_group": "I4/mcm", "lattice_lengths_A": [8.534, 8.534, 7.23], "face": "(110)", "cells_in_the_ending": 1, "outer_planes_before_relaxing": "Tl, Te at 0.8 Å", "hse06_gap_eV": 0.91, "r2scan_rvv10_gap_without_spin_orbit_coupling_eV": 0.71, "spin_orbit_coupling_included": true, "bare_ionisation_energy_eV": 4.49, "bare_electron_affinity_eV": 3.58}, "film": {"formula": "ZnTe", "space_group": "F-43m", "lattice_lengths_A": [6.085, 6.085, 6.085], "face": "(110)", "cells_in_the_ending": 1, "outer_planes_before_relaxing": "ZnTe, ZnTe at 2.2 Å", "note": "The lattice lengths are the unstrained crystal's, and the bare levels the strained film's.", "hse06_gap_eV": 2.03, "r2scan_rvv10_gap_without_spin_orbit_coupling_eV": 1.83, "spin_orbit_coupling_included": true, "bare_ionisation_energy_eV": 5.36, "bare_electron_affinity_eV": 3.33}, "fit": "5 cells of ZnTe(110) on 3 of TlInTe₂(110), with [1-12] along [001], in 130.9 Å² and 186 atoms; the film is strained by +4.7% and −4.5% in the plane and −0.4% along its normal", "values": {"valence_offset_eV": -0.21, "conduction_offset_eV": 0.91, "work_of_separation_J_per_m2": 0.43, "shortest_distance_across_A": 2.78, "interface_dipole_eV": 0.66, "alignment": "straddling (type I), with the lower conduction edge in TlInTe₂ and the higher valence edge in TlInTe₂"}, "standard_errors": {}, "definitions": {"valence_offset_eV": "The film's valence edge less the substrate's.", "conduction_offset_eV": "The film's conduction edge less the substrate's.", "work_of_separation_J_per_m2": "The energy to part the interface into two relaxed slabs, with the film still strained.", "shortest_distance_across_A": "The shortest distance between an atom of the substrate and one of the film.", "interface_dipole_eV": "How far joining raises the film's levels against the substrate's, from where a common vacuum level puts them."}, "search": ["the learned potential PET-MAD, with D3's dispersion, relaxed 32 placings, and has a work of separation of 0.44 J/m² for this one", "TlInTe₂ ends, before relaxing and in one cell of its face, in Tl, Te at 0.8 Å", "ZnTe ends, before relaxing and in one cell of its face, in ZnTe, ZnTe at 2.2 Å"], "other_endings": [], "bonding": "shortest distance across 2.78 Å (Zn–Te, the film's atom first); contacts within 1.17 times their covalent radii and 0.7 Å of both atoms' shortest: Zn–Te 1.5 per nm² at 2.78–2.88 Å, Zn–Tl 1.5 per nm² at 2.98–3.03 Å", "structure": {"cell_A": [[3.716, 6.202, 0.0], [-17.389, 6.202, 0.0], [0.0, 0.0, 56.0]], "symbols": "Tl Te In In Te Te Te Tl Tl Te In In Te Te Te Tl Tl Te In In Te Te Te Tl Tl Te In In Te Te Te Tl Tl Te In In Te Te Te Tl Tl Te In In Te Te Te Tl Tl Te In In Te Te Te Tl Tl Te In In Te Te Te Tl Tl Te In In Te Te Te Tl Tl Te In In Te Te Te Tl Tl Te In In Te Te Te Tl Tl Te In In Te Te Te Tl Zn Te Zn Te Zn Te Zn Te Zn Te Zn Te Zn Te Zn Te Zn Te Zn Te Zn Te Zn Te Zn Te Zn Te Zn Te Zn Te Zn Te Zn Te Zn Te Zn Te Zn Te Zn Te Zn Te Zn Te Zn Te Zn Te Zn Te Zn Te Zn Te Zn Te Zn Te Zn Te Zn Te Zn Te Zn Te Zn Te Zn Te Zn Te Zn Te Zn Te Zn Te Zn Te Zn Te Zn Te Zn Te", "substrate_atoms": 96, "positions_from_the_learned_potential_A": [[-11.28, 4.55, 6.84], [-5.87, 7.74, 7.22], [-6.88, 6.26, 9.39], [-11.99, 9.26, 9.4], [-12.95, 11.92, 9.43], [-9.23, 9.79, 9.47], [-5.91, 7.75, 11.58], [-9.43, 7.75, 12.47], [-11.28, 4.65, 12.47], [-11.08, 10.85, 13.31], [-12.01, 9.3, 15.49], [-6.84, 6.2, 15.49], [-7.77, 8.87, 15.49], [-4.04, 6.63, 15.49], [-11.08, 10.85, 17.66], [-11.28, 4.65, 18.5], [-9.43, 7.75, 18.5], [-5.91, 7.75, 19.34], [-6.84, 6.2, 21.52], [-12.01, 9.3, 21.52], [-12.95, 11.97, 21.52], [-9.22, 9.74, 21.52], [-5.91, 7.75, 23.7], [-9.43, 7.75, 24.54], [-11.28, 4.65, 24.54], [-11.09, 10.84, 25.48], [-11.97, 9.27, 27.66], [-6.66, 6.04, 27.57], [-7.76, 8.68, 27.52], [-3.94, 6.66, 27.54], [-10.9, 10.75, 29.78], [-9.19, 7.89, 30.21], [-14.6, 10.75, 6.84], [-12.91, 7.74, 7.22], [-13.91, 6.26, 9.39], [-1.63, 3.06, 9.4], [-2.6, 5.72, 9.43], [1.13, 3.58, 9.47], [-12.95, 7.75, 11.58], [0.93, 1.55, 12.47], [2.79, 4.65, 12.47], [-0.73, 4.65, 13.31], [-1.66, 3.1, 15.49], [-13.87, 6.2, 15.49], [-14.81, 8.87, 15.49], [-11.08, 6.63, 15.49], [-0.73, 4.65, 17.66], [2.79, 4.65, 18.5], [0.93, 1.55, 18.5], [-12.94, 7.75, 19.34], [-13.87, 6.2, 21.52], [-1.66, 3.1, 21.52], [-2.6, 5.77, 21.52], [1.14, 3.53, 21.52], [-12.94, 7.75, 23.7], [0.93, 1.55, 24.54], [2.79, 4.65, 24.54], [-0.66, 4.68, 25.45], [-1.69, 3.19, 27.61], [-13.82, 6.21, 27.59], [-14.77, 8.87, 27.58], [-11.05, 6.61, 27.59], [-0.77, 4.77, 29.77], [1.16, 1.98, 30.27], [-4.25, 4.55, 6.84], [-2.55, 1.54, 7.22], [0.16, 6.26, 9.39], [-4.95, 9.26, 9.4], [-9.63, 5.72, 9.43], [-5.91, 3.58, 9.47], [-2.59, 1.54, 11.58], [-2.39, 7.75, 12.47], [-4.25, 4.65, 12.47], [-7.77, 4.65, 13.31], [-8.69, 3.1, 15.49], [0.2, 6.2, 15.49], [-4.46, 2.67, 15.49], [-0.72, 0.43, 15.49], [-7.77, 4.65, 17.66], [-4.25, 4.65, 18.5], [-2.39, 7.75, 18.5], [-2.59, 1.55, 19.34], [0.2, 6.2, 21.52], [-4.98, 9.3, 21.52], [-9.63, 5.77, 21.52], [-5.9, 3.53, 21.52], [-2.59, 1.55, 23.7], [-2.39, 7.75, 24.54], [-4.25, 4.65, 24.54], [-7.77, 4.6, 25.42], [-5.01, 9.27, 27.61], [0.28, 6.27, 27.59], [-4.44, 2.7, 27.43], [-0.67, 0.56, 27.67], [-7.76, 4.58, 29.75], [-2.13, 8.05, 30.19], [-2.98, 5.01, 48.42], [2.62, 5.04, 49.16], [1.33, 4.57, 46.92], [-1.09, 5.72, 46.81], [-0.56, 1.46, 44.67], [2.74, 5.09, 44.71], [1.31, 4.55, 42.56], [-1.1, 5.71, 42.56], [-2.54, 5.17, 40.41], [2.75, 5.09, 40.41], [1.31, 4.55, 38.27], [-1.1, 5.71, 38.27], [-2.54, 5.18, 36.12], [2.73, 5.08, 36.12], [1.34, 4.57, 33.91], [-1.09, 5.69, 33.97], [-2.64, 5.1, 31.92], [2.67, 4.99, 31.69], [-0.98, 1.28, 48.42], [-12.78, 7.52, 49.16], [-14.07, 7.05, 46.92], [0.9, 2.0, 46.81], [-12.24, 10.14, 44.67], [-12.66, 7.57, 44.71], [-14.09, 7.03, 42.56], [0.9, 1.99, 42.56], [-0.55, 1.45, 40.41], [-12.64, 7.57, 40.41], [-14.09, 7.03, 38.27], [0.9, 1.99, 38.27], [-0.59, 1.44, 36.19], [-12.64, 7.57, 36.12], [-14.04, 7.03, 33.95], [0.92, 1.99, 34.09], [-0.85, 1.24, 32.36], [-12.81, 7.57, 31.69], [-12.67, 9.97, 48.42], [-7.07, 10.0, 49.16], [-8.36, 9.53, 46.92], [-10.78, 10.69, 46.81], [-10.25, 6.42, 44.67], [-10.67, 3.85, 44.71], [-8.38, 9.52, 42.56], [-10.79, 10.68, 42.56], [-12.23, 10.14, 40.41], [-10.65, 3.85, 40.41], [-8.38, 9.52, 38.27], [-10.79, 10.68, 38.27], [-12.25, 10.14, 36.15], [-10.66, 3.84, 36.13], [-8.4, 9.5, 33.99], [-10.79, 10.68, 34.03], [-12.37, 10.13, 32.02], [-7.11, 10.01, 31.78], [-10.67, 6.25, 48.42], [-5.08, 6.28, 49.16], [-6.37, 5.81, 46.92], [-8.79, 6.96, 46.81], [-4.54, 8.9, 44.67], [-4.96, 6.33, 44.71], [-6.39, 5.79, 42.56], [-8.79, 6.95, 42.56], [-10.24, 6.41, 40.41], [-4.95, 6.33, 40.41], [-6.39, 5.79, 38.27], [-8.79, 6.95, 38.27], [-10.25, 6.4, 36.15], [-4.94, 6.35, 36.11], [-6.25, 5.84, 33.86], [-8.76, 6.91, 34.01], [-10.62, 6.33, 32.26], [-4.96, 6.35, 31.62], [-4.97, 8.73, 48.42], [-3.09, 2.56, 49.16], [-4.38, 2.09, 46.92], [-6.8, 3.24, 46.81], [-2.55, 5.18, 44.67], [-2.97, 2.61, 44.71], [-4.4, 2.07, 42.56], [-6.8, 3.23, 42.56], [-4.53, 8.9, 40.41], [-2.95, 2.61, 40.41], [-4.4, 2.07, 38.27], [-6.8, 3.23, 38.27], [-4.53, 8.91, 36.12], [-2.97, 2.62, 36.13], [-4.38, 2.05, 33.97], [-6.77, 3.28, 33.99], [-4.79, 8.91, 32.12], [-3.01, 2.52, 31.79]], "relaxed_positions_A": [[-11.28, 4.55, 6.84], [-5.87, 7.74, 7.22], [-6.88, 6.26, 9.39], [-11.99, 9.26, 9.4], [-12.95, 11.92, 9.43], [-9.23, 9.79, 9.47], [-5.91, 7.75, 11.58], [-9.43, 7.75, 12.47], [-11.28, 4.65, 12.47], [-11.08, 10.85, 13.31], [-12.01, 9.3, 15.49], [-6.84, 6.2, 15.49], [-7.77, 8.87, 15.49], [-4.04, 6.63, 15.49], [-11.08, 10.85, 17.66], [-11.28, 4.65, 18.5], [-9.43, 7.75, 18.5], [-5.91, 7.75, 19.34], [-6.84, 6.2, 21.52], [-12.01, 9.3, 21.52], [-12.95, 11.97, 21.52], [-9.22, 9.74, 21.52], [-5.91, 7.75, 23.7], [-9.43, 7.75, 24.54], [-11.28, 4.65, 24.54], [-11.09, 10.84, 25.46], [-11.97, 9.27, 27.64], [-6.68, 6.07, 27.53], [-7.76, 8.72, 27.5], [-3.95, 6.66, 27.5], [-10.89, 10.74, 29.77], [-9.18, 7.86, 30.19], [-14.6, 10.75, 6.84], [-12.91, 7.74, 7.22], [-13.91, 6.26, 9.39], [-1.63, 3.06, 9.4], [-2.6, 5.72, 9.43], [1.13, 3.58, 9.47], [-12.95, 7.75, 11.58], [0.93, 1.55, 12.47], [2.79, 4.65, 12.47], [-0.73, 4.65, 13.31], [-1.66, 3.1, 15.49], [-13.87, 6.2, 15.49], [-14.81, 8.87, 15.49], [-11.08, 6.63, 15.49], [-0.73, 4.65, 17.66], [2.79, 4.65, 18.5], [0.93, 1.55, 18.5], [-12.94, 7.75, 19.34], [-13.87, 6.2, 21.52], [-1.66, 3.1, 21.52], [-2.6, 5.77, 21.52], [1.14, 3.53, 21.52], [-12.94, 7.75, 23.7], [0.93, 1.55, 24.54], [2.79, 4.65, 24.54], [-0.66, 4.68, 25.43], [-1.69, 3.2, 27.6], [-13.82, 6.2, 27.58], [-14.77, 8.87, 27.56], [-11.05, 6.6, 27.56], [-0.77, 4.78, 29.76], [1.18, 1.96, 30.28], [-4.25, 4.55, 6.84], [-2.55, 1.54, 7.22], [0.16, 6.26, 9.39], [-4.95, 9.26, 9.4], [-9.63, 5.72, 9.43], [-5.91, 3.58, 9.47], [-2.59, 1.54, 11.58], [-2.39, 7.75, 12.47], [-4.25, 4.65, 12.47], [-7.77, 4.65, 13.31], [-8.69, 3.1, 15.49], [0.2, 6.2, 15.49], [-4.46, 2.67, 15.49], [-0.72, 0.43, 15.49], [-7.77, 4.65, 17.66], [-4.25, 4.65, 18.5], [-2.39, 7.75, 18.5], [-2.59, 1.55, 19.34], [0.2, 6.2, 21.52], [-4.98, 9.3, 21.52], [-9.63, 5.77, 21.52], [-5.9, 3.53, 21.52], [-2.59, 1.55, 23.7], [-2.39, 7.75, 24.54], [-4.25, 4.65, 24.54], [-7.77, 4.61, 25.37], [-5.0, 9.29, 27.56], [0.28, 6.27, 27.58], [-4.44, 2.71, 27.43], [-0.67, 0.55, 27.66], [-7.75, 4.6, 29.69], [-2.17, 8.07, 30.2], [-2.97, 5.0, 48.43], [2.62, 5.04, 49.17], [1.33, 4.56, 46.93], [-1.09, 5.72, 46.82], [-0.56, 1.45, 44.68], [2.74, 5.09, 44.72], [1.31, 4.55, 42.57], [-1.09, 5.71, 42.57], [-2.54, 5.17, 40.42], [2.76, 5.09, 40.42], [1.31, 4.55, 38.28], [-1.09, 5.71, 38.28], [-2.54, 5.18, 36.12], [2.73, 5.08, 36.12], [1.34, 4.57, 33.9], [-1.1, 5.68, 33.96], [-2.66, 5.07, 31.92], [2.67, 5.0, 31.68], [-0.98, 1.28, 48.43], [-12.78, 7.52, 49.17], [-14.07, 7.04, 46.93], [0.9, 2.0, 46.82], [-12.24, 10.14, 44.68], [-12.66, 7.57, 44.72], [-14.09, 7.03, 42.57], [0.9, 1.99, 42.57], [-0.55, 1.45, 40.42], [-12.64, 7.57, 40.42], [-14.09, 7.03, 38.28], [0.9, 1.99, 38.28], [-0.59, 1.44, 36.2], [-12.64, 7.57, 36.13], [-14.03, 7.04, 33.94], [0.93, 1.99, 34.1], [-0.86, 1.24, 32.4], [-12.8, 7.57, 31.68], [-12.66, 9.96, 48.43], [-7.07, 10.0, 49.17], [-8.36, 9.52, 46.93], [-10.78, 10.68, 46.82], [-10.25, 6.41, 44.68], [-10.66, 3.85, 44.72], [-8.38, 9.51, 42.57], [-10.78, 10.67, 42.57], [-12.23, 10.13, 40.42], [-10.65, 3.85, 40.42], [-8.38, 9.51, 38.28], [-10.78, 10.67, 38.28], [-12.24, 10.14, 36.15], [-10.66, 3.83, 36.13], [-8.4, 9.51, 33.98], [-10.79, 10.67, 34.02], [-12.39, 10.13, 32.03], [-7.1, 10.02, 31.75], [-10.67, 6.24, 48.43], [-5.08, 6.28, 49.17], [-6.37, 5.8, 46.93], [-8.79, 6.96, 46.82], [-4.54, 8.9, 44.68], [-4.96, 6.33, 44.72], [-6.39, 5.79, 42.57], [-8.79, 6.95, 42.57], [-10.24, 6.41, 40.42], [-4.94, 6.33, 40.42], [-6.39, 5.79, 38.28], [-8.79, 6.95, 38.28], [-10.24, 6.4, 36.16], [-4.94, 6.34, 36.11], [-6.26, 5.83, 33.86], [-8.76, 6.92, 34.02], [-10.62, 6.33, 32.3], [-4.97, 6.33, 31.61], [-4.96, 8.72, 48.43], [-3.09, 2.56, 49.17], [-4.38, 2.08, 46.93], [-6.79, 3.24, 46.82], [-2.55, 5.17, 44.68], [-2.97, 2.61, 44.72], [-4.4, 2.07, 42.57], [-6.8, 3.23, 42.57], [-4.53, 8.89, 40.42], [-2.95, 2.61, 40.42], [-4.4, 2.07, 38.28], [-6.8, 3.23, 38.28], [-4.52, 8.91, 36.13], [-2.97, 2.61, 36.14], [-4.37, 2.04, 33.97], [-6.76, 3.26, 33.99], [-4.85, 8.85, 32.22], [-3.02, 2.5, 31.78]], "largest_force_eV_per_A": 0.033}, "run_times": ["structure search with the learned potential PET-MAD and D3 (186 atoms): 412 s on 16 vCPUs (AMD EPYC).", "r²SCAN+rVV10 potentials and edges of a bulk crystal in our DFT code, 2 runs (2 to 8 atoms): 4 to 8 s each on 16 vCPUs (AMD EPYC, Intel Xeon).", "HSE06 band edges of a bulk crystal in our DFT code, 2 runs (2 to 8 atoms): 12 to 26 s each on 16 vCPUs (AMD EPYC, Intel Xeon).", "r²SCAN+rVV10 relaxation of a slab in our DFT code, 3 runs (90 to 186 atoms): 50 to 663 s each on 16 vCPUs (AMD EPYC).", "r²SCAN+rVV10 single point of a slab in our DFT code (186 atoms): 252 s on 60 vCPUs (AMD EPYC).", "r²SCAN+rVV10 single point of a slab in our DFT code, 2 runs (90 to 96 atoms): 99 to 128 s each on 16 vCPUs (AMD EPYC)."]}